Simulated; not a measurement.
{"property": "nucleation of a metal on a surface: a small cluster, flat against heaped", "metal": "Au", "atoms": 3, "substrate": "α-cristobalite SiO₂(101) with 4.9 F per nm²", "series": ["Au clusters on α-cristobalite SiO₂(101) with 4.9 F per nm², by the number of atoms", "Clusters of 3 atoms on α-cristobalite SiO₂(101) with 4.9 F per nm², by the metal", "Clusters of 3 Au atoms, by the substrate"], "slab": "The slab was cut from the bulk crystal, with two sheets of tetrahedra. Its lowest layers are held at the bulk's places, and their cut bonds are capped with H. Its top was annealed with the learned potential PET-MAD-S 1.6, and r²SCAN+rVV10 then chose among several forms. Its cell has 104 atoms.", "method": "Plane-wave PAW DFT, with a dipole correction, a 2×2 k-mesh and 0.03 eV of Gaussian smearing, from which the energies are extrapolated to none. r²SCAN+rVV10 (cutoff 570 eV) chose the structures. PBEsol (510 eV) and rev-vdW-DF2 (510 eV) relaxed those again wherever they give a value, with no wider search. All are on r²SCAN+rVV10's lattice. In the DFT code each final energy had a search for lower electronic states with collinear spins, which doesn't try every magnetic order. There is no spin–orbit, zero-point or thermal term, and no vibrations were calculated. The free atom is in each method's lowest state, which needn't be the real atom's.", "search": "The learned potentials PET-MAD-S v1.6.0 and PET-OMat-S v1.0.0 (with D3) and a third one relaxed 370 random, grown and altered starts, and any that split or came within 4.3 Å of its periodic image was dropped. r²SCAN+rVV10 at 450 eV on a 1×1 k-mesh shifted off Γ began to relax 17 of their low structures, and went on with 8, of which 4 had the full settings. A potential also chose some of the relaxations' steps, but every structure here ends on DFT's own forces (at most 0.06 eV/Å, or 0.08 in the other relaxed methods).", "definitions": "A cluster is heaped if an atom sits on top of others, or stands over 1.2 Å above one and clearly further from the slab, so an upright one counts. Any other is called flat, and can be tilted, puckered or even three-dimensional. Either may be a saddle. One under which a bond of the slab has parted counts apart, as reacted. Reactions, alloying and defects weren't searched for. But for their difference, the energies are of the lower of flat and heaped, and a positive binding is a gain.", "known_errors": "This method missed our own marks against measurements. In r²SCAN+rVV10, dimers' binding on metals had a median error of 47% (0.09 eV; always guessing the measured median gives 34%), too strong in 6 of 14, with the right sign in 10 of 11 changes over 0.1 eV. Lone atoms' binding, nearly all on metals, had a median error of 26% (0.53 eV; always guessing the measured median gives 15%), too strong in 21 of 26, with the right sign in 48 of 62 changes over 0.1 eV. Whether the flat cluster of six is the lower gave the observed wetting in 50 of 59 pairs, and wrongly said 'wets' in 9 and 'does not wet' in 0, while guessing that metals alone are wetted gets 50. No nitride, silica or passivated face was among these. A search of twice the effort from another seed, on 25 random pairs of this sort, ended over 0.1 eV lower for 8 of 129 structures and as much higher for 1 (by at most 1.2 eV, or 11% of that one's binding against free atoms). It found 6 forms that the first hadn't, and missed 3. With a denser mesh (and a metal one layer thicker) or a wider sheet, the binding per atom of 12 clusters of four against free atoms moved by at most 0.09 eV (2%). Heaped less flat moved by at most 0.11 eV (10% of its mean size), but for one case whose new search missed the lowest heap, by 2.0 eV.", "note": "Its flat form's atoms differ in height by 1.0 Å, so that form isn't a level layer.", "energies_eV": {"heaped less flat, for the whole cluster (positive if flat is lower)": {"r²SCAN+rVV10": -0.13, "PBEsol": -0.08, "rev-vdW-DF2": -0.06}, "binding per atom, against lone adatoms": {"r²SCAN+rVV10": 1.25, "PBEsol": 1.38, "rev-vdW-DF2": 1.21}, "binding of the last atom, against a lone adatom": {"r²SCAN+rVV10": 1.29, "PBEsol": 1.38, "rev-vdW-DF2": 1.2}, "energy per atom over the bulk metal": {"r²SCAN+rVV10": 2.21, "PBEsol": 2.24, "rev-vdW-DF2": 1.97}, "binding per atom, against free atoms": {"r²SCAN+rVV10": 1.6, "PBEsol": 1.49, "rev-vdW-DF2": 1.4}}, "agreement_on_the_sign": {"heaped less flat, for the whole cluster (positive if flat is lower)": "all 3 methods agree", "binding per atom, against lone adatoms": "all 3 methods agree"}, "structures_in_r²SCAN+rVV10": {"surface_cell_ang": [[12.86, 0.0], [-2.05, 12.69]], "flat": {"shape": "planar", "raised_atoms": 0, "distances_between_neighbours_ang": [2.5, 2.5], "each_atom's_nearest_in_the_slab_ang": ["F 2.67", "F 3.59", "F 2.66"], "heights_over_the_clean_slab's_highest_atom_but_H_ang": [1.2, 2.06, 1.1], "largest_move_of_a_slab_atom_but_H_ang": 0.07, "bader_charge_e": 0.04, "atoms'_Hirshfeld_moments_muB": [0.3, 0.3, 0.3], "moment_of_the_cell_muB": 1.0, "highest_filled_and_lowest_empty_level_on_the_mesh_from_the_vacuum_eV": [-6.02, -5.37], "binding_within_the_cluster_lifted_off_and_frozen_eV": 3.99, "binding_of_that_frozen_cluster_to_the_slab_eV": 0.69, "distance_to_its_periodic_image_ang": 8.2, "atoms_from_its_middle_ang": ["Au 0.26 -2.31 -0.25", "Au 0.19 0.04 0.60", "Au -0.45 2.26 -0.35"], "nearest_slab_atoms_ang": ["F -1.21 4.25 -1.94", "F 0.68 -4.65 -1.46", "O -0.37 2.37 -3.52", "Si 0.92 -4.07 -2.91", "O -0.38 -3.22 -3.33", "O 2.24 -3.17 -2.86"]}, "heaped": {"shape": "planar", "raised_atoms": 1, "distances_between_neighbours_ang": [2.5, 2.51], "each_atom's_nearest_in_the_slab_ang": ["F 2.63", "O 3.62", "O 2.49"], "heights_over_the_clean_slab's_highest_atom_but_H_ang": [1.12, 1.89, 0.42], "largest_move_of_a_slab_atom_but_H_ang": 0.14, "bader_charge_e": 0.02, "atoms'_Hirshfeld_moments_muB": [0.3, 0.3, 0.3], "moment_of_the_cell_muB": 1.0, "highest_filled_and_lowest_empty_level_on_the_mesh_from_the_vacuum_eV": [-5.75, -5.1], "binding_within_the_cluster_lifted_off_and_frozen_eV": 3.98, "binding_of_that_frozen_cluster_to_the_slab_eV": 0.84, "distance_to_its_periodic_image_ang": 8.7, "atoms_from_its_middle_ang": ["Au 2.20 -0.41 -0.03", "Au -0.18 -0.23 0.75", "Au -2.01 0.63 -0.72"], "nearest_slab_atoms_ang": ["O -3.50 1.51 -2.52", "F 4.31 -0.58 -1.59", "F -5.10 0.05 -1.14", "O -1.07 1.70 -3.56", "O -2.42 -1.73 -3.00", "F 0.45 2.68 -1.64", "Si -2.55 2.33 -3.56", "Si -4.85 0.60 -2.58"]}}, "lone_adatom": {"binding_against_the_free_atom_eV": {"r²SCAN+rVV10": 0.35, "PBEsol": 0.11, "rev-vdW-DF2": 0.19}, "in_r²SCAN+rVV10": {"each_atom's_nearest_in_the_slab_ang": ["O 3.10, O 3.21, O 3.22, F 3.29, O 3.31, F 3.42"], "heights_over_the_clean_slab's_highest_atom_but_H_ang": [0.55], "largest_move_of_a_slab_atom_but_H_ang": 0.06, "bader_charge_e": 0.03, "atoms'_Hirshfeld_moments_muB": [0.8], "moment_of_the_cell_muB": 1.0, "highest_filled_and_lowest_empty_level_on_the_mesh_from_the_vacuum_eV": [-6.41, -5.21]}}, "free_atom's_unpaired_electrons": {"r²SCAN+rVV10": 1.0, "PBEsol": 1.0, "rev-vdW-DF2": 1.0, "HSE06+D3(BJ)": 1.0}, "bulk_metal_cohesive_energy_eV": {"r²SCAN+rVV10": 3.82, "PBEsol": 3.73, "rev-vdW-DF2": 3.37}, "clean_slab_in_r²SCAN+rVV10": {"band_edges_from_the_vacuum_on_a_2x2_mesh_through_Gamma_eV": [-9.39, -2.32]}, "other_runs": "Those of the lone adatom, the clean slab and the other references are in this pair's record of two atoms, and each smaller cluster's in its own.", "run_times": ["relaxations with a learned potential, and not DFT, 4 runs (107 atoms): 1 to 14 s each on one shared H100.", "search for a cluster's structures on the learned potential PET-MAD-S v1.6.0 (107 atoms): 563 s on 8 vCPUs (Intel Xeon).", "search for a cluster's structures on the learned potential PET-OMat-S v1.0.0 (107 atoms): 519 s on 8 vCPUs (AMD EPYC).", "r²SCAN+rVV10 points of a first look at a cluster, in the DFT code, 10 runs (107 atoms): 139 to 257 s each on 8 vCPUs (AMD EPYC, AMD EPYC 9755, Intel Xeon).", "r²SCAN+rVV10 points of a first look at a cluster (first steps chosen on PET-OMat-S v1.0.0, corrected to them), in the DFT code, 4 runs (107 atoms): 99 to 224 s each on 8 vCPUs (AMD EPYC, AMD EPYC 9755, Intel Xeon).", "r²SCAN+rVV10 points of a first look at a cluster (first steps chosen on PET-MAD-S v1.6.0, corrected to them), in the DFT code, 3 runs (107 atoms): 119 to 141 s each on 8 vCPUs (AMD EPYC, Intel Xeon).", "r²SCAN+rVV10 points that relax a cluster, in the DFT code, 8 runs (107 atoms): 122 to 825 s each on 8 vCPUs (AMD EPYC, AMD EPYC 9755, Intel Xeon).", "r²SCAN+rVV10 points that relax a cluster, with the search for lower states, in the DFT code, 4 runs (107 atoms): 434 to 770 s each on 16 vCPUs (AMD EPYC 9755, Intel Xeon 6975P-C).", "PBEsol points that relax a cluster, with the search for lower states, in the DFT code, 2 runs (107 atoms): 299 to 618 s each on 16 vCPUs (Intel Xeon, Intel Xeon 6975P-C).", "rev-vdW-DF2 points that relax a cluster, with the search for lower states, in the DFT code, 2 runs (107 atoms): 402 to 441 s each on 16 vCPUs (Intel Xeon, Intel Xeon 6975P-C).", "r²SCAN+rVV10 single points of a cluster lifted off its slab, with the search for lower states, in the DFT code, 2 runs (3 atoms): 122 to 131 s each on 8 vCPUs (Intel Xeon)."]}